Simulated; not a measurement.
{"formula": "Rb2TaPd3S6", "space_group": "Fmmm", "property": "orbital make-up of the electronic states", "method": {"name": "r²SCAN, with Löwdin's projections of the states", "program": "our DFT code", "known_error": "In our tests on 61 crystals, our DFT code and VASP agreed within 0.05 eV on a centre and 1 point on a share nine times in ten, but another choice of orbitals often changes a share by 10 to 60% of itself, and typically moves a centre by 0.1 eV, or by 0.3 for an early metal's d and 0.7 for a metal's p."}, "notes": ["Our DFT code projects the states on free atoms' orbitals, made orthogonal by Löwdin's method, and our own script averages over energy, so counts and shares are approximate.", "A shell's centre is the mean energy of the middle 80% of its filled states, over all its element's atoms, and its marks are the means around their 10% and 90% points. Its count includes its share of the bonds, so a formally empty shell has one too.", "Energies are from the Fermi level, and states are counted down to −12 eV, or −17 for Rb 4p, Ta 5d and S 3p. A shell may have gaps between its marks, so its centre is a mean and needn't be a level. Weight in a distant band can pull a mark far out, and the centre too.", "Densities of states are of both spins, and are converged to about 5%, except beside narrow peaks and in dips. Those at the Fermi level are averaged over about 0.1 eV, so beside a steep edge they take in its tail.", "The empty d shell of Rb isn't projected on, though those of Ca, Sr and Ba are. So the other atoms' figures take in part of that weight, and can read up to about a fifth higher than they would beside one of those three.", "The rest of the states lies in shells that aren't named, such as most elements' outer s, or in no orbital, as between the atoms. Most metals' empty p shells aren't projected on, so their neighbours' counts and shares take in part of that weight.", "These states are calculated without spin–orbit coupling, which would split Rb 4p and Ta 5d."], "values": {"filled_shells": {"Rb 4p": {"electrons_per_atom": 6.0, "centre_eV": -12.32, "lower_mark_eV": -12.7, "upper_mark_eV": -11.9}, "Pd 4d": {"electrons_per_atom": 8.9, "centre_eV": -3.93, "lower_mark_eV": -6.3, "upper_mark_eV": -2.1}, "Ta 5d": {"electrons_per_atom": 3.7, "centre_eV": null, "lower_mark_eV": null, "upper_mark_eV": -1.8}, "S 3p": {"electrons_per_atom": 4.6, "centre_eV": -4.49, "lower_mark_eV": -6.6, "upper_mark_eV": -2.2}}, "states_at_the_fermi_level_per_eV_per_atom": 0.44, "mean_states_per_eV_per_atom_in_ranges_from_the_fermi_level": {"−1.5 to 0 eV": 0.055, "−0.3 to 0 eV": 0.25, "0 to 0.3 eV": 0.52, "0 to 1.5 eV": 0.58}, "shares_at_the_fermi_level_percent": {"S 3p": 47, "Pd 4d": 30, "Ta 5d": 11, "the rest": 12}, "states_at_the_fermi_level_per_eV_per_atom_of_its_element": {"Pd 4d": 0.53, "Ta 5d": 0.58, "S 3p": 0.42}}, "structure": {"cell": {"a": 9.553, "b": 14.644, "c": 16.631}, "sites": [["Rb", "8f", 0.25, 0.25, 0.25], ["Rb", "8h", 0, 0.1832, 0], ["Pd", "8g", 0.3318, 0, 0], ["Pd", "16n", 0.1664, 0, 0.1646], ["Ta", "8i", 0, 0, 0.3342], ["S", "16m", 0, 0.1041, 0.2164], ["S", "32p", 0.1731, 0.1054, 0.3938]], "relaxed_in": "r²SCAN", "starting_structure": "a guess, made by putting other elements into another crystal's structure, and relaxing or resizing it with learned potentials"}, "ground_state": {"method": "r²SCAN", "program": "our DFT code", "energy_above_hull_meV_per_atom": 7, "magnetic_order": "none"}, "notes_on_the_results": {"notes": ["Part of Ta 5d lies far down, among the s bands, which pull its lower mark down to −11.2 eV, and can pull its centre too, which comes out at −4.93 eV, so neither is given as a value.", "Within 1.5 eV of the Fermi level the density of states, per eV and atom and averaged over about 0.1 eV, is highest (0.98) at +0.95 eV. It stays above half of that from +0.63 to +1.13 eV. Unaveraged, it is under 0.002, as in a gap or a very light band, from about −1.57 to −0.52 eV.", "The remaining notes are on the crystal's structure and ground state.", "The ground state's Fermi level lies about 0.5 eV above a gap of about 1.1 eV, with 2 electrons between them for every 24 atoms."]}, "run_times": {"this_property": ["Our DFT code, r²SCAN single point with density of states (24 atoms, 5×5×5 k-mesh, 9×9×9 k-mesh for the density of states): 2.0 min on 16 vCPUs (Intel Xeon)."]}}